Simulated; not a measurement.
{"formula": "Mg3VIr4", "space_group": "P4/mmm", "property": "orbital make-up of the electronic states", "method": {"name": "r²SCAN, with Löwdin's projections of the states", "program": "our DFT code", "known_error": "In our tests on 61 crystals, our DFT code and VASP agreed within 0.05 eV on a centre and 1 point on a share nine times in ten, but another choice of orbitals often changes a share by 10 to 60% of itself, and typically moves a centre by 0.1 eV, or by 0.3 for an early metal's d and 0.7 for a metal's p."}, "notes": ["Our DFT code projects the states on free atoms' orbitals, made orthogonal by Löwdin's method, and our own script averages over energy, so counts and shares are approximate.", "A shell's centre is the mean energy of the middle 80% of its filled states, over all its element's atoms, and its marks are the means around their 10% and 90% points. Its count includes its share of the bonds, so a formally empty shell has one too.", "Energies are from the Fermi level, and states are counted down to −12 eV, or −17 for V 3d. A shell may have gaps between its marks, so its centre is a mean and needn't be a level. Weight in a distant band can pull a mark far out, and the centre too.", "Densities of states are of both spins, and are converged to about 5%, except beside narrow peaks and in dips. Those at the Fermi level are averaged over about 0.1 eV, so beside a steep edge they take in its tail.", "The rest of the states lies in shells that aren't named, such as most elements' outer s, or in no orbital, as between the atoms. Most metals' empty p shells aren't projected on, so their neighbours' counts and shares take in part of that weight.", "These states are calculated without spin–orbit coupling, which would split Ir 5d."], "structure": {"cell": {"a": 4.306, "c": 6.171}, "sites": [["Mg", "1a", 0, 0, 0], ["Mg", "1b", 0, 0, 0.5], ["Mg", "1c", 0.5, 0.5, 0], ["V", "1d", 0.5, 0.5, 0.5], ["Ir", "4i", 0, 0.5, 0.2606]], "relaxed_in": "r²SCAN", "starting_structure": "a guess, made by putting other elements into another crystal's structure, and relaxing or resizing it with learned potentials"}, "values": {"filled_shells": {"V 3d": {"electrons_per_atom": 3.8, "centre_eV": -2.85, "lower_mark_eV": -4.8, "upper_mark_eV": -0.7}, "Ir 5d": {"electrons_per_atom": 8.3, "centre_eV": -2.73, "lower_mark_eV": -4.6, "upper_mark_eV": -1.0}}, "states_at_the_fermi_level_per_eV_per_atom": 0.27, "mean_states_per_eV_per_atom_in_ranges_from_the_fermi_level": {"−1.5 to 0 eV": 0.79, "−0.3 to 0 eV": 0.32, "0 to 0.3 eV": 0.24, "0 to 1.5 eV": 0.71}, "shares_at_the_fermi_level_percent": {"Ir 5d": 43, "V 3d": 24, "the rest": 33}, "states_at_the_fermi_level_per_eV_per_atom_of_its_element": {"V 3d": 0.51, "Ir 5d": 0.23}}, "ground_state": {"method": "r²SCAN", "program": "our DFT code", "energy_above_hull_meV_per_atom": 0, "magnetic_order": "none"}, "notes_on_the_results": {"notes": ["Within 1.5 eV of the Fermi level the density of states, per eV and atom and averaged over about 0.1 eV, is highest (1.79) at +1.20 eV. It stays above half of that from +0.93 to +1.48 eV. Within 1.5 eV of the Fermi level it is lowest (0.11) at +0.50 eV."]}, "run_times": {"this_property": ["Our DFT code, r²SCAN single point with density of states (8 atoms, 384 k-points, 2,475-point k-mesh for the density of states): 40 s on 4 vCPUs (AMD EPYC)."]}}